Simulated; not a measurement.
{"formula": "Fr2BeTe2", "space_group": "Ibam", "property": "band gap", "method": {"name": "HSE06, without phonons or spin–orbit coupling, but for the values that name the coupling", "program": "dft", "known_error": "In our tests on 150 semiconductors to which it gave 1 to 4 eV, HSE06 missed the measured gap by 0.3 eV on average, and was up to about 1 eV too narrow in ionic ones."}, "notes": ["The change that spin–orbit coupling makes to the gap is from HSE06 made self-consistent with it.", "In our tests on 16 gaps under 4 eV, HSE06 with the coupling was 0.2 eV narrower than measured on average, and it can be 1 eV narrower in an ionic crystal.", "Coordinates of k are in the reciprocal axes of the conventional cell.", "The remaining notes are on the crystal's structure and ground state.", "Nearly all the compounds of Fr from which the hull is built are copies of like elements' compounds, so a missing competing phase is likelier than usual."], "structure": {"cell": {"a": 7.822, "b": 15.209, "c": 6.84}, "sites": [["Fr", "8j", 0.1678, 0.3523, 0], ["Be", "4a", 0, 0, 0.25], ["Te", "8j", 0.1619, 0.0896, 0]], "relaxed_in": "r²SCAN+rVV10", "starting_structure": "a guess, made by putting other elements into another crystal's structure, with its cell estimated from like compounds, by learned potentials and a fit to DFT's volumes"}, "values": {"band_gap_eV": 2.74, "gap_type": "indirect", "valence_top_at": "zone-boundary point k = (0, 1, 0)", "conduction_bottom_at": "Γ", "least_direct_gap_eV": 2.93, "least_direct_gap_at": "Γ", "band_gap_with_spin_orbit_eV": 2.58, "least_direct_gap_with_spin_orbit_eV": 2.67}, "ground_state": {"method": "r²SCAN+rVV10", "program": "dft", "energy_above_hull_meV_per_atom": 0, "band_gap_eV": 2.39, "band_gap_with_spin_orbit_eV": 2.28, "magnetic_order": "none"}, "run_times": {"this_property": ["HSE06 single point with band energies, 2 runs (10 atoms): 23 s (16 k-points, bands at 1 k-point) and 25 s (32 k-points, bands at 7 k-points) on 32 vCPUs (Intel Xeon).", "HSE06+SOC single point with band energies (10 atoms, 16 k-points, bands at 1 k-point): 17 min on 32 vCPUs (Intel Xeon).", "Together these used 9.4 vCPU-hours."]}}